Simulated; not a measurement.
{"material": "Cmcm YSi(010) on P6₃/mmc LiO(10-10)", "family": "metals on semiconductors and insulators", "design": {"substrate": "LiO", "film": "YSi", "fit": 1}, "method": "One abrupt interface between two stoichiometric slabs in vacuum, at 0 K, with the film strained to the substrate. Indices are on the axes of each space group's standard setting. Each crystal was relaxed beforehand in r²SCAN+rVV10 in VASP. The learned potential PET-MAD ranked its faces and endings, and with D3 chose the arrangement, and but for magnetic metals and some other magnets set the film's thinning and inner displacements and each slab's far face, which DFT holds as they are. r²SCAN+rVV10 in our DFT code (PAW, 480 eV, dipole correction) relaxed up to 6 Å on each side of the interface, and the same atoms of each slab alone, for up to three pairs of endings. The values are those of the pair with the highest work of separation less the cost of its two cuts, which is the potential's less what the bare slabs gain in DFT. Band edges are those of the unstrained bulk crystals in HSE06, plus any spin–orbit shift from r²SCAN in VASP, lined up by the atoms' potentials in each slab's middle, and followed to the interface along any field there.", "check_against_measurements": {"summary": "The barriers were compared with published measurements on 249 pairs, whatever face was measured and with a pair's two barriers related by its measured gap, and were 0.45 eV off for electrons and 0.53 for holes (root mean square), with the largest misses on wide gaps. Their differences between two substrates under one metal beat predicting none, though for electrons only narrowly without the gaps of over 5 eV, but those between two metals on one substrate didn't: they were 0.44 eV off against 0.38, though 70% of those measured at 0.2 eV or more had the right sign. The works were compared with those of 62 pairs, mostly from liquid drops on ceramics or glass and then raised by 28% (the median by which the solid metals' calculated surface energies exceed their liquids' measured surface tensions), and were 0.76 J/m² too high on average, most of all on nitrides, SiC and diamond, and their differences were worse than predicting none (1.04 against 0.54 J/m²). The dipole is unchecked. Where two metals' barriers were calculated to differ by 0.65 eV or more, the measured difference was typically a third of that, so a ranking of metals is the calculation's, and may not hold in real contacts. The 25 electron barriers that were calculated at 0.6 eV or less, with 1.5 eV or more for holes, were 0.5 eV too low on average. About a fifth of the library was added after this comparison: most of its magnets, ordered alloys and semimetals, every crystal of over 24 atoms, and those with Pr, Nd or a noble gas. Eleven electron barriers with those metals, seven of them Cr's, were then 0.77 eV off, or 0.43 without Cr on BN, which was 2.2 eV too low. Three more were stopped unfinished.", "properties": {"electron barrier": {"bar": "missed, with an error in a change of substrate of 0.63 eV, against a bar of 0.40 and 1.31 for predicting no change", "least_change_taken_as_resolved": "0.65 eV"}, "hole barrier": {"bar": "missed, with an error in a change of substrate of 0.80 eV, against a bar of 0.40 and 1.71 for predicting no change", "least_change_taken_as_resolved": "0.8 eV"}}, "failed": {"a barrier's change between two metals on one substrate": "an error of 0.44 eV, against a bar of 0.40 and 0.38 for predicting no change", "work of separation": "an error in a change of 1.04 J/m², against a bar of 0.45 and 0.54 for predicting no change"}}, "known_limit": "Against measurements of liquid metals on crystals with a gap, this method's works of separation did worse than predicting no change. They are those of ideal, clean faces, and can be many times the measured ones, above all on diamond, SiC and nitrides.", "warnings": ["Nothing tests how far the two crystals would react in time, or whether this interface could be grown. Other faces, endings or oxygen contents can give very different values."], "caution": "Some of these results are doubtful; see the notes after them.", "substrate": {"formula": "LiO", "space_group": "P6_3/mmc", "lattice_lengths_A": [3.1, 3.1, 7.562], "face": "(10-10)", "cells_in_the_ending": 1, "outer_planes_before_relaxing": "Li, O₂ at 0.9 Å, Li₂ at 1.8 Å, LiO₂ at 2.7 Å", "on_the_relaxed_bare_face": "each element's outermost atom lies at a depth of 0.0 Å for Li and 0.7 Å for O", "hse06_gap_eV": 4.36, "r2scan_rvv10_gap_without_spin_orbit_coupling_eV": 2.72, "spin_orbit_coupling_included": false, "bare_ionisation_energy_eV": 4.74, "bare_electron_affinity_eV": 0.38}, "film": {"formula": "YSi", "space_group": "Cmcm", "lattice_lengths_A": [4.276, 10.526, 3.837], "face": "(010)", "cells_in_the_ending": 1, "outer_planes_before_relaxing": "Y, Si at 0.7 Å, Si at 2.3 Å, Y at 3.0 Å", "on_the_relaxed_bare_face": "each element's outermost atom lies at a depth of 0.0 Å for Y and 0.7 Å for Si", "note": "The lattice lengths are the unstrained crystal's, and the bare levels the strained film's.", "bare_work_function_eV": 2.52}, "fit": "6 cells of YSi(010) on 4 of LiO(10-10), with [001] along [0001], in 93.8 Å² and 264 atoms; the film is strained by −1.5% and −3.3% in the plane and +1.0% along its normal", "values": {"electron_barrier_eV": 1.32, "hole_barrier_eV": 3.05, "work_of_separation_J_per_m2": 4.16, "shortest_distance_across_A": 2.01, "interface_dipole_eV": 0.83}, "standard_errors": {}, "definitions": {"electron_barrier_eV": "The substrate's conduction edge less the Fermi level.", "hole_barrier_eV": "The Fermi level less the substrate's valence edge.", "work_of_separation_J_per_m2": "The energy to part the interface into two relaxed slabs, with the film still strained.", "shortest_distance_across_A": "The shortest distance between an atom of the substrate and one of the film.", "interface_dipole_eV": "How far joining raises the film's levels against the substrate's, from where a common vacuum level puts them."}, "search": ["the learned potential PET-MAD, with D3's dispersion, relaxed 32 placings, and has a work of separation of 4.38 J/m² for this one", "LiO ends, before relaxing and in one cell of its face, in Li, O₂ at 0.9 Å, Li₂ at 1.8 Å, LiO₂ at 2.7 Å", "YSi ends, before relaxing and in one cell of its face, in Y, Si at 0.7 Å, Si at 2.3 Å, Y at 3.0 Å"], "other_endings": [], "bonding": "shortest distance across 2.01 Å (Y–O, the film's atom first); contacts within 1.17 times their covalent radii and 0.7 Å of both atoms' shortest: Y–O 12.8 per nm² at 2.01–2.30 Å, Si–Li 1.1 per nm² at 2.63 Å, Y–Li 1.1 per nm² at 2.74 Å", "structure": {"cell_A": [[0.0, 7.562, 0.0], [-12.402, 0.0, 0.0], [0.0, 0.0, 46.08]], "symbols": "Li O O Li Li Li O O Li O O Li Li Li O O Li O O Li Li Li O O Li O O Li Li Li O O Li O O Li Li Li O O Li O O Li Li O O Li Li O O Li Li Li O O Li O O Li Li Li O O Li O O Li Li Li O O Li O O Li Li Li O O Li O O Li Li Li O O Li O O Li Li O O Li Li O O Li Li Li O O Li O O Li Li Li O O Li O O Li Li Li O O Li O O Li Li Li O O Li O O Li Li Li O O Li O O Li Li O O Li Li O O Li Li Li O O Li O O Li Li Li O O Li O O Li Li Li O O Li O O Li Li Li O O Li O O Li Li Li O O Li O O Li Li O O Li Y Si Si Y Y Si Si Y Y Si Si Y Y Si Si Y Y Si Si Y Y Si Si Y Y Si Si Y Y Si Si Y Y Si Si Y Y Si Si Y Y Si Si Y Y Si Si Y Y Si Si Y Y Si Si Y Y Si Si Y Y Si Si Y Y Si Si Y Y Si Si Y", "substrate_atoms": 192, "positions_from_the_learned_potential_A": [[-7.74, 5.67, 7.12], [-9.29, 4.9, 7.84], [-9.29, 6.44, 7.83], [-7.75, 0.04, 8.8], [-7.76, 3.74, 8.81], [-6.2, 5.67, 9.62], [-6.2, 2.65, 9.55], [-6.2, 1.13, 9.55], [-7.75, 1.89, 10.45], [-7.75, 4.91, 10.5], [-7.75, 6.43, 10.49], [-6.2, 0.03, 11.38], [-6.2, 3.76, 11.38], [-7.75, 5.67, 12.27], [-7.75, 2.66, 12.27], [-7.75, 1.12, 12.27], [-9.3, 1.89, 13.16], [-9.3, 4.9, 13.16], [-9.3, 6.44, 13.16], [-7.75, 0.0, 14.06], [-7.75, 3.78, 14.06], [-6.2, 5.67, 14.95], [-6.2, 2.66, 14.95], [-6.2, 1.12, 14.95], [-7.75, 1.89, 15.85], [-7.75, 4.9, 15.85], [-7.75, 6.44, 15.85], [-6.2, 0.0, 16.74], [-6.2, 3.78, 16.74], [-7.75, 5.67, 17.64], [-7.75, 2.66, 17.64], [-7.75, 1.12, 17.64], [-9.32, 1.89, 18.51], [-9.28, 4.91, 18.56], [-9.29, 6.46, 18.51], [-7.73, 0.03, 19.32], [-7.75, 3.76, 19.25], [-6.16, 5.69, 20.25], [-6.13, 2.72, 20.3], [-6.17, 1.18, 20.34], [-7.66, 2.11, 21.04], [-7.88, 4.96, 22.01], [-7.77, 6.24, 21.17], [-9.74, 5.95, 22.46], [-9.27, 3.57, 21.99], [-7.65, 2.33, 22.89], [-6.3, 6.9, 24.03], [-8.31, 0.35, 22.04], [-4.64, 5.67, 7.12], [-6.19, 4.9, 7.84], [-6.19, 6.44, 7.83], [-4.65, 0.04, 8.8], [-4.66, 3.74, 8.81], [-3.1, 5.67, 9.62], [-3.1, 2.65, 9.55], [-3.1, 1.13, 9.55], [-4.65, 1.89, 10.45], [-4.65, 4.91, 10.5], [-4.65, 6.43, 10.49], [-3.1, 0.03, 11.38], [-3.1, 3.76, 11.38], [-4.65, 5.67, 12.27], [-4.65, 2.66, 12.27], [-4.65, 1.12, 12.27], [-6.2, 1.89, 13.16], [-6.2, 4.9, 13.16], [-6.2, 6.44, 13.16], [-4.65, 0.0, 14.06], [-4.65, 3.78, 14.06], [-3.1, 5.67, 14.95], [-3.1, 2.66, 14.95], [-3.1, 1.12, 14.95], [-4.65, 1.89, 15.85], [-4.65, 4.9, 15.85], [-4.65, 6.44, 15.85], [-3.1, 0.0, 16.74], [-3.1, 3.78, 16.74], [-4.65, 5.67, 17.64], [-4.65, 2.66, 17.64], [-4.65, 1.12, 17.64], [-6.18, 1.89, 18.51], [-6.23, 4.91, 18.55], [-6.21, 6.45, 18.52], [-4.65, 0.03, 19.45], [-4.65, 3.7, 19.42], [-3.2, 5.61, 20.25], [-3.1, 2.67, 20.32], [-3.06, 1.13, 20.43], [-4.61, 1.84, 21.31], [-4.74, 4.85, 21.4], [-4.68, 6.38, 21.25], [-6.25, 6.08, 22.4], [-6.24, 3.55, 22.23], [-4.57, 2.22, 23.24], [-2.78, 6.93, 23.93], [-6.2, 1.2, 23.4], [-1.54, 5.67, 7.12], [-3.09, 4.9, 7.84], [-3.09, 6.44, 7.83], [-1.55, 0.04, 8.8], [-1.56, 3.74, 8.81], [-12.4, 5.67, 9.62], [-0.0, 2.65, 9.55], [-12.4, 1.13, 9.55], [-1.55, 1.89, 10.45], [-1.55, 4.91, 10.5], [-1.55, 6.43, 10.49], [-12.4, 0.03, 11.38], [-0.0, 3.76, 11.38], [-1.55, 5.67, 12.27], [-1.55, 2.66, 12.27], [-1.55, 1.12, 12.27], [-3.1, 1.89, 13.16], [-3.1, 4.9, 13.16], [-3.1, 6.44, 13.16], [-1.55, 0.0, 14.06], [-1.55, 3.78, 14.06], [-0.0, 5.67, 14.95], [-0.0, 2.66, 14.95], [-0.0, 1.12, 14.95], [-1.55, 1.89, 15.85], [-1.55, 4.9, 15.85], [-1.55, 6.44, 15.85], [-0.0, 0.0, 16.74], [-0.0, 3.78, 16.74], [-1.55, 5.67, 17.64], [-1.55, 2.66, 17.64], [-1.55, 1.12, 17.64], [-3.09, 1.9, 18.54], [-3.12, 4.89, 18.51], [-3.12, 6.43, 18.51], [-1.62, 7.54, 19.38], [-1.58, 3.81, 19.35], [-0.05, 5.67, 20.22], [-12.34, 2.68, 20.31], [-12.35, 1.16, 20.34], [-1.5, 1.98, 21.2], [-1.61, 4.97, 21.12], [-1.59, 6.48, 21.05], [-3.07, 6.78, 22.14], [-2.97, 3.81, 22.09], [-1.5, 2.86, 22.93], [-0.09, 0.47, 23.52], [-2.74, 1.4, 23.39], [-10.84, 5.67, 7.12], [-12.39, 4.9, 7.84], [-12.39, 6.44, 7.83], [-10.85, 0.04, 8.8], [-10.86, 3.74, 8.81], [-9.3, 5.67, 9.62], [-9.3, 2.65, 9.55], [-9.3, 1.13, 9.55], [-10.85, 1.89, 10.45], [-10.85, 4.91, 10.5], [-10.85, 6.43, 10.49], [-9.3, 0.03, 11.38], [-9.3, 3.76, 11.38], [-10.85, 5.67, 12.27], [-10.85, 2.66, 12.27], [-10.85, 1.12, 12.27], [-12.4, 1.89, 13.16], [-12.4, 4.9, 13.16], [-12.4, 6.44, 13.16], [-10.85, 0.0, 14.06], [-10.85, 3.78, 14.06], [-9.3, 5.67, 14.95], [-9.3, 2.66, 14.95], [-9.3, 1.12, 14.95], [-10.85, 1.89, 15.85], [-10.85, 4.9, 15.85], [-10.85, 6.44, 15.85], [-9.3, 0.0, 16.74], [-9.3, 3.78, 16.74], [-10.85, 5.67, 17.64], [-10.85, 2.66, 17.64], [-10.85, 1.12, 17.64], [-0.0, 1.89, 18.52], [-12.4, 4.9, 18.5], [-0.0, 6.44, 18.48], [-10.88, 0.01, 19.39], [-10.88, 3.78, 19.38], [-9.38, 5.75, 20.24], [-9.28, 2.7, 20.28], [-9.24, 1.17, 20.4], [-10.83, 1.95, 21.28], [-10.9, 4.91, 21.24], [-10.94, 6.43, 21.11], [-0.11, 7.4, 21.79], [-0.2, 3.91, 21.83], [-10.58, 2.64, 23.28], [-9.23, 7.38, 23.47], [-10.72, 0.69, 23.52], [-0.35, 4.73, 38.96], [-10.68, 2.83, 38.29], [-10.68, 4.72, 36.73], [-8.61, 2.83, 35.99], [-10.68, 4.72, 33.72], [-0.35, 2.83, 33.0], [-8.62, 4.72, 31.41], [-10.68, 2.83, 30.7], [-0.34, 4.72, 28.34], [-10.68, 2.85, 27.58], [-10.7, 4.78, 26.05], [-8.82, 2.56, 24.6], [-8.62, 4.73, 38.96], [-6.55, 2.83, 38.29], [-6.55, 4.72, 36.73], [-4.48, 2.83, 35.99], [-6.55, 4.72, 33.72], [-8.62, 2.83, 33.0], [-4.48, 4.72, 31.41], [-6.55, 2.83, 30.7], [-8.63, 4.71, 28.35], [-6.52, 2.84, 27.84], [-6.56, 4.56, 26.24], [-4.49, 2.84, 25.23], [-4.48, 4.73, 38.96], [-2.42, 2.83, 38.29], [-2.42, 4.72, 36.73], [-0.35, 2.83, 35.99], [-2.41, 4.72, 33.72], [-4.48, 2.83, 33.0], [-0.35, 4.72, 31.41], [-2.41, 2.83, 30.7], [-4.48, 4.74, 28.43], [-2.44, 2.85, 27.83], [-2.43, 4.6, 26.25], [-0.12, 2.52, 24.43], [-0.35, 0.95, 38.96], [-10.68, 6.61, 38.29], [-10.68, 0.94, 36.73], [-8.61, 6.62, 35.99], [-10.68, 0.94, 33.72], [-0.35, 6.62, 33.0], [-8.62, 0.94, 31.41], [-10.68, 6.62, 30.7], [-0.33, 0.93, 28.35], [-10.67, 6.57, 27.68], [-10.67, 0.88, 26.26], [-8.24, 6.6, 25.05], [-8.62, 0.95, 38.96], [-6.55, 6.61, 38.29], [-6.55, 0.94, 36.73], [-4.48, 6.62, 35.99], [-6.55, 0.94, 33.72], [-8.62, 6.62, 33.0], [-4.48, 0.94, 31.41], [-6.55, 6.62, 30.7], [-8.63, 0.93, 28.37], [-6.54, 6.6, 27.66], [-6.56, 1.09, 26.28], [-4.5, 6.65, 25.16], [-4.48, 0.95, 38.96], [-2.42, 6.61, 38.29], [-2.42, 0.94, 36.73], [-0.35, 6.62, 35.99], [-2.41, 0.94, 33.72], [-4.48, 6.62, 33.0], [-0.35, 0.94, 31.41], [-2.41, 6.62, 30.7], [-4.48, 0.92, 28.41], [-2.42, 6.61, 27.64], [-2.4, 1.1, 26.27], [-0.83, 6.66, 24.87]], "relaxed_positions_A": [[-7.74, 5.67, 7.12], [-9.29, 4.9, 7.84], [-9.29, 6.44, 7.83], [-7.75, 0.04, 8.8], [-7.76, 3.74, 8.81], [-6.2, 5.67, 9.62], [-6.2, 2.65, 9.55], [-6.2, 1.13, 9.55], [-7.75, 1.89, 10.45], [-7.75, 4.91, 10.5], [-7.75, 6.43, 10.49], [-6.2, 0.03, 11.38], [-6.2, 3.76, 11.38], [-7.75, 5.67, 12.27], [-7.75, 2.66, 12.27], [-7.75, 1.12, 12.27], [-9.3, 1.89, 13.16], [-9.3, 4.9, 13.16], [-9.3, 6.44, 13.16], [-7.75, 0.0, 14.06], [-7.75, 3.78, 14.06], [-6.2, 5.67, 14.95], [-6.2, 2.66, 14.95], [-6.2, 1.12, 14.95], [-7.75, 1.89, 15.85], [-7.75, 4.9, 15.85], [-7.75, 6.44, 15.85], [-6.2, 0.0, 16.74], [-6.2, 3.78, 16.74], [-7.75, 5.67, 17.64], [-7.75, 2.66, 17.64], [-7.75, 1.12, 17.64], [-9.29, 1.89, 18.56], [-9.31, 4.9, 18.54], [-9.3, 6.43, 18.52], [-7.68, -0.06, 19.4], [-7.72, 3.78, 19.45], [-6.14, 5.59, 20.25], [-6.16, 2.64, 20.35], [-6.18, 1.12, 20.39], [-7.69, 1.9, 21.26], [-7.72, 4.88, 21.23], [-7.69, 6.38, 21.04], [-10.65, 5.78, 23.01], [-9.11, 3.65, 22.08], [-7.66, 2.61, 23.04], [-6.29, 7.01, 24.01], [-9.1, -0.2, 21.79], [-4.64, 5.67, 7.12], [-6.19, 4.9, 7.84], [-6.19, 6.44, 7.83], [-4.65, 0.04, 8.8], [-4.66, 3.74, 8.81], [-3.1, 5.67, 9.62], [-3.1, 2.65, 9.55], [-3.1, 1.13, 9.55], [-4.65, 1.89, 10.45], [-4.65, 4.91, 10.5], [-4.65, 6.43, 10.49], [-3.1, 0.03, 11.38], [-3.1, 3.76, 11.38], [-4.65, 5.67, 12.27], [-4.65, 2.66, 12.27], [-4.65, 1.12, 12.27], [-6.2, 1.89, 13.16], [-6.2, 4.9, 13.16], [-6.2, 6.44, 13.16], [-4.65, 0.0, 14.06], [-4.65, 3.78, 14.06], [-3.1, 5.67, 14.95], [-3.1, 2.66, 14.95], [-3.1, 1.12, 14.95], [-4.65, 1.89, 15.85], [-4.65, 4.9, 15.85], [-4.65, 6.44, 15.85], [-3.1, 0.0, 16.74], [-3.1, 3.78, 16.74], [-4.65, 5.67, 17.64], [-4.65, 2.66, 17.64], [-4.65, 1.12, 17.64], [-6.19, 1.88, 18.55], [-6.2, 4.89, 18.51], [-6.18, 6.42, 18.49], [-4.65, 0.01, 19.5], [-4.65, 3.69, 19.48], [-3.17, 5.63, 20.23], [-3.11, 2.69, 20.32], [-3.07, 1.16, 20.38], [-4.62, 1.79, 21.36], [-4.67, 4.84, 21.34], [-4.63, 6.36, 21.24], [-6.25, 6.48, 22.28], [-6.24, 3.67, 22.18], [-4.52, 2.32, 23.24], [-2.78, 6.97, 23.98], [-6.28, 1.36, 23.51], [-1.54, 5.67, 7.12], [-3.09, 4.9, 7.84], [-3.09, 6.44, 7.83], [-1.55, 0.04, 8.8], [-1.56, 3.74, 8.81], [-12.4, 5.67, 9.62], [-0.0, 2.65, 9.55], [-12.4, 1.13, 9.55], [-1.55, 1.89, 10.45], [-1.55, 4.91, 10.5], [-1.55, 6.43, 10.49], [-12.4, 0.03, 11.38], [-0.0, 3.76, 11.38], [-1.55, 5.67, 12.27], [-1.55, 2.66, 12.27], [-1.55, 1.12, 12.27], [-3.1, 1.89, 13.16], [-3.1, 4.9, 13.16], [-3.1, 6.44, 13.16], [-1.55, 0.0, 14.06], [-1.55, 3.78, 14.06], [0.0, 5.67, 14.95], [0.0, 2.66, 14.95], [0.0, 1.12, 14.95], [-1.55, 1.89, 15.85], [-1.55, 4.9, 15.85], [-1.55, 6.44, 15.85], [0.0, 0.0, 16.74], [0.0, 3.78, 16.74], [-1.55, 5.67, 17.64], [-1.55, 2.66, 17.64], [-1.55, 1.12, 17.64], [-3.11, 1.89, 18.54], [-3.11, 4.9, 18.5], [-3.11, 6.43, 18.49], [-1.62, 7.56, 19.39], [-1.6, 3.8, 19.39], [-0.03, 5.7, 20.24], [-12.35, 2.71, 20.32], [-12.36, 1.19, 20.37], [-1.54, 1.96, 21.21], [-1.65, 5.03, 21.19], [-1.55, 6.53, 21.05], [-2.98, 6.44, 22.27], [-3.1, 3.65, 22.19], [-1.48, 2.8, 22.91], [0.04, 0.43, 23.6], [-2.76, 1.35, 23.44], [-10.84, 5.67, 7.12], [-12.39, 4.9, 7.84], [-12.39, 6.44, 7.83], [-10.85, 0.04, 8.8], [-10.86, 3.74, 8.81], [-9.3, 5.67, 9.62], [-9.3, 2.65, 9.55], [-9.3, 1.13, 9.55], [-10.85, 1.89, 10.45], [-10.85, 4.91, 10.5], [-10.85, 6.43, 10.49], [-9.3, 0.03, 11.38], [-9.3, 3.76, 11.38], [-10.85, 5.67, 12.27], [-10.85, 2.66, 12.27], [-10.85, 1.12, 12.27], [-12.4, 1.89, 13.16], [-12.4, 4.9, 13.16], [-12.4, 6.44, 13.16], [-10.85, 0.0, 14.06], [-10.85, 3.78, 14.06], [-9.3, 5.67, 14.95], [-9.3, 2.66, 14.95], [-9.3, 1.12, 14.95], [-10.85, 1.89, 15.85], [-10.85, 4.9, 15.85], [-10.85, 6.44, 15.85], [-9.3, 0.0, 16.74], [-9.3, 3.78, 16.74], [-10.85, 5.67, 17.64], [-10.85, 2.66, 17.64], [-10.85, 1.12, 17.64], [-0.0, 1.89, 18.54], [-12.4, 4.91, 18.52], [0.0, 6.44, 18.48], [-10.84, 0.02, 19.42], [-10.86, 3.76, 19.41], [-9.31, 5.59, 20.31], [-9.3, 2.66, 20.36], [-9.31, 1.15, 20.4], [-10.84, 2.06, 21.41], [-10.93, 4.93, 21.31], [-10.9, 6.45, 21.14], [-0.09, 7.48, 21.85], [-0.29, 3.91, 21.86], [-10.55, 2.74, 23.37], [-9.41, 6.99, 23.48], [-10.57, 0.76, 23.72], [-0.36, 4.86, 39.06], [-10.7, 2.97, 38.39], [-10.7, 4.86, 36.83], [-8.63, 2.97, 36.09], [-10.7, 4.86, 33.82], [-0.36, 2.97, 33.1], [-8.63, 4.86, 31.51], [-10.7, 2.97, 30.8], [-0.36, 4.85, 28.46], [-10.69, 2.99, 27.68], [-10.75, 4.9, 26.13], [-8.77, 2.86, 24.81], [-8.63, 4.86, 39.06], [-6.56, 2.97, 38.39], [-6.56, 4.86, 36.83], [-4.49, 2.97, 36.09], [-6.56, 4.86, 33.82], [-8.63, 2.97, 33.1], [-4.49, 4.86, 31.51], [-6.56, 2.97, 30.8], [-8.64, 4.85, 28.48], [-6.55, 2.97, 27.91], [-6.56, 4.7, 26.31], [-4.49, 2.95, 25.26], [-4.5, 4.86, 39.06], [-2.43, 2.97, 38.39], [-2.43, 4.86, 36.83], [-0.36, 2.97, 36.09], [-2.43, 4.86, 33.82], [-4.49, 2.97, 33.1], [-0.36, 4.86, 31.51], [-2.43, 2.97, 30.8], [-4.5, 4.88, 28.54], [-2.45, 2.97, 27.93], [-2.44, 4.7, 26.32], [-0.1, 2.55, 24.46], [-0.36, 1.08, 39.06], [-10.7, 6.75, 38.39], [-10.7, 1.08, 36.83], [-8.63, 6.75, 36.09], [-10.7, 1.08, 33.82], [-0.36, 6.75, 33.1], [-8.63, 1.07, 31.51], [-10.7, 6.75, 30.8], [-0.34, 1.07, 28.47], [-10.68, 6.7, 27.75], [-10.64, 1.02, 26.33], [-8.22, 6.75, 25.08], [-8.63, 1.08, 39.06], [-6.56, 6.75, 38.39], [-6.56, 1.08, 36.83], [-4.49, 6.75, 36.09], [-6.56, 1.08, 33.82], [-8.63, 6.75, 33.1], [-4.49, 1.07, 31.51], [-6.56, 6.75, 30.8], [-8.64, 1.07, 28.5], [-6.56, 6.74, 27.78], [-6.57, 1.25, 26.34], [-4.52, 6.78, 25.19], [-4.5, 1.08, 39.06], [-2.43, 6.75, 38.39], [-2.43, 1.08, 36.83], [-0.36, 6.75, 36.09], [-2.43, 1.08, 33.82], [-4.49, 6.75, 33.1], [-0.36, 1.07, 31.51], [-2.43, 6.75, 30.8], [-4.5, 1.05, 28.54], [-2.44, 6.73, 27.76], [-2.42, 1.24, 26.34], [-0.84, 6.78, 25.03]], "largest_force_eV_per_A": 0.064}, "notes_on_the_results": {"warnings": ["The joined cell has rearranged, moving an atom of Li in LiO by 3.0 Å, and another search could end elsewhere.", "The crystals have begun to react or mix, and the values include that. These atoms have lost at least half of their shortest bonds to their own crystal, and are bonded to the other: 8 O of LiO (from O to Y)."]}, "run_times": ["structure search with the learned potential PET-MAD and D3 (264 atoms): 979 s on 16 vCPUs (AMD EPYC).", "r²SCAN+rVV10 potentials and edges of a bulk crystal in our DFT code (8 atoms): 4 s on 16 vCPUs (AMD EPYC).", "HSE06 band edges of a bulk crystal in our DFT code (8 atoms): 3 s on 16 vCPUs (AMD EPYC).", "r²SCAN+rVV10 relaxation of a slab in our DFT code, 4 runs (72 to 264 atoms): 198 to 5,519 s each on 16 vCPUs (Intel Xeon).", "r²SCAN+rVV10 single point of a slab in our DFT code (264 atoms): 1,160 s on 60 vCPUs (Intel Xeon).", "r²SCAN+rVV10 relaxation of a slab in our DFT code (192 atoms): 180 s on 16 vCPUs (Intel Xeon).", "r²SCAN+rVV10 single point of a slab in our DFT code (192 atoms): 163 s on 16 vCPUs (Intel Xeon).", "r²SCAN+rVV10 single point of a slab in our DFT code (72 atoms): 288 s on 16 vCPUs (Intel Xeon)."]}